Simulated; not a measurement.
{"formula": "La2Ir5Ga2", "space_group": "R-3m", "property": "plasma frequency and Fermi velocity", "method": {"name": "r²SCAN", "program": "The DFT code and BoltzTraP2 26.3.1", "known_error": "In our tests on 28 metals, its plasma frequencies missed the measured ones by 13% in the median and were mostly too high, most of all in the magnets Fe and FeSn, at 1.7 and 2.6 times the measured."}, "notes": ["BoltzTraP2 interpolated the bands from 4446 irreducible k-points. The sums over the Fermi surface are at 300 K, without spin–orbit coupling. The plasma frequency is Drude's, unscreened. All electrons are taken to have one mean free path λ, which isn't calculated. Correlations that make electrons heavier are left out."], "values": {"plasma_frequency_eV": 2.42, "rms_fermi_velocity_1e5_m_per_s": 2.68, "resistivity_times_mean_free_path_1e-16_ohm_m2": 25.7, "lowest_plasma_frequency_eV": 2.27, "highest_plasma_frequency_eV": 2.69, "resistivity_times_mean_free_path_along_best_axis_1e-16_ohm_m2": 21.9, "resistivity_times_mean_free_path_along_worst_axis_1e-16_ohm_m2": 28.2}, "structure": {"cell": {"a": 5.577, "c": 36.324}, "sites": [["La", "6c", 0, 0, 0.3527], ["La", "6c", 0, 0, 0.4504], ["Ir", "3a", 0, 0, 0], ["Ir", "9d", 0.5, 0, 0.5], ["Ir", "18h", 0.165, 0.835, 0.7248], ["Ga", "6c", 0, 0, 0.112], ["Ga", "6c", 0, 0, 0.2202]], "relaxed_in": "r²SCAN", "starting_structure": "a guess, made by putting other elements into another crystal's structure, and relaxing or resizing it with learned potentials"}, "ground_state": {"method": "r²SCAN", "program": "dft", "energy_above_hull_meV_per_atom": 0, "magnetic_order": "none"}, "notes_on_the_results": {"notes": ["The plasma frequency is 2.27 eV in the ab plane and 2.69 along c, with a root mean square of 2.42. On their own k-mesh, these sums have 0.56 states per eV and atom at the Fermi level.", "The resistivity times λ is 28.2 × 10⁻¹⁶ Ω m² in the ab plane and 21.9 along c, with a harmonic mean of 25.7."]}, "run_times": {"this_property": ["r²SCAN single point with band energies, 17 runs (18 atoms, 196 k-points): from 14 s (bands at 42 k-points) to 1.8 min (bands at 320 k-points) on 16 vCPUs (AMD EPYC), summing to 17 min.", "BoltzTraP2, band interpolation and Boltzmann transport, 5 runs (18 atoms, 8 bands): from 3 s (80 irreducible k-points) to 13 s (1,572 irreducible k-points) on 4 vCPUs (AMD EPYC), summing to 27 s.", "BoltzTraP2, band interpolation and Boltzmann transport (18 atoms, 8 bands, 4,446 irreducible k-points): 79 s on 32 vCPUs (AMD EPYC).", "Together these used 5.2 vCPU-hours."]}}